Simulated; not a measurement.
{"material": "R-3m YOF(0001) on I4₁/amd YPO₄(110)", "family": "junctions of semiconductors and insulators", "design": {"substrate": "YPO4", "film": "YOF", "fit": 1}, "method": "One abrupt interface between two stoichiometric slabs in vacuum, at 0 K, with the film strained to the substrate. Indices are on the axes of each space group's standard setting. Each crystal was relaxed beforehand in r²SCAN+rVV10 in VASP. The learned potential PET-MAD ranked its faces and endings, and with D3 chose the arrangement, and but for magnetic metals and some other magnets set the film's thinning and inner displacements and each slab's far face, which DFT holds as they are. r²SCAN+rVV10 in our DFT code (PAW, 480 eV, dipole correction) relaxed up to 6 Å on each side of the interface, and the same atoms of each slab alone, for up to three pairs of endings. The values are those of the pair with the highest work of separation less the cost of its two cuts, which is the potential's less what the bare slabs gain in DFT. Band edges are those of the unstrained bulk crystals in HSE06, plus any spin–orbit shift from r²SCAN in VASP, lined up by the atoms' potentials in each slab's middle, and followed to the interface along any field there.", "check_against_measurements": {"summary": "The valence offsets were compared with published measurements on 103 pairs, whatever face was measured, and the conduction offsets on 40, many of them derived from measured gaps. They were 0.91 and 0.93 eV off (root mean square). Half of the valence offsets were within 0.38 eV, but 19 missed by over 1 eV, and the worst by 3.9 eV. Sorted afterwards, those with a face that is said to be made neutral by a partly filled plane, or with a warning of a field, did no better than predicting no change, and those with a gap of over 6 eV were about 1.2 eV off. The work and the dipole are unchecked. About a fifth of the library was added after this comparison: most of its magnets, ordered alloys and semimetals, every crystal of over 24 atoms, and those with Pr, Nd or a noble gas.", "properties": {"valence offset": {"bar": "missed, with a mean error in a change of 0.92 eV, against a bar of 0.35 and 1.76 for predicting no change", "least_change_taken_as_resolved": "0.95 eV"}, "conduction offset": {"bar": "missed, with a mean error in a change of 0.70 eV, against a bar of 0.35 and 1.42 for predicting no change", "least_change_taken_as_resolved": "0.95 eV"}}}, "known_limit": "Our DFT code often warns that a k-mesh, which is shifted off Γ, lacks the crystal's symmetry. For 107 bulk crystals with that warning, the HSE06 gaps were within 0.1 eV of VASP's. Its effect on the slabs is untested.", "warnings": ["Nothing tests how far the two crystals would react in time, or whether this interface could be grown. Other faces, endings or oxygen contents can give very different values."], "caution": "Some of these results are doubtful; see the notes after them.", "substrate": {"formula": "YPO4", "space_group": "I4_1/amd", "lattice_lengths_A": [6.861, 6.861, 6.022], "face": "(110)", "cells_in_the_ending": 1, "outer_planes_before_relaxing": "O₂, YP at 0.9 Å, O₂ at 1.7 Å, O₂ at 2.4 Å", "on_the_relaxed_bare_face": "each element's outermost atom lies at a depth of 0.0 Å for O, 0.8 Å for P and 1.0 Å for Y", "hse06_gap_eV": 7.87, "r2scan_rvv10_gap_without_spin_orbit_coupling_eV": 6.61, "spin_orbit_coupling_included": true, "bare_ionisation_energy_eV": 8.97, "bare_electron_affinity_eV": 1.1}, "film": {"formula": "YOF", "space_group": "R-3m", "lattice_lengths_A": [3.786, 3.786, 18.832], "face": "(0001)", "cells_in_the_ending": 1, "outer_planes_before_relaxing": "F, Y at 1.0 Å, O at 1.6 Å", "on_the_relaxed_bare_face": "each element's outermost atom lies at a depth of 0.0 Å for F, 1.1 Å for Y and 1.6 Å for O", "note": "The lattice lengths are the unstrained crystal's, and the bare levels the strained film's.", "hse06_gap_eV": 6.66, "r2scan_rvv10_gap_without_spin_orbit_coupling_eV": 5.47, "spin_orbit_coupling_included": true, "bare_ionisation_energy_eV": 7.57, "bare_electron_affinity_eV": 0.91}, "fit": "7 cells of YOF(0001) on 3 of YPO₄(110), with [5-4-10] along [1-10], in 87.6 Å² and 270 atoms; the film is strained by +4.1% and −3.1% in the plane and −0.1% along its normal", "values": {"valence_offset_eV": 0.62, "conduction_offset_eV": -0.59, "work_of_separation_J_per_m2": 0.9, "shortest_distance_across_A": 2.13, "interface_dipole_eV": -0.79, "alignment": "straddling (type I), with the lower conduction edge in YOF and the higher valence edge in YOF"}, "standard_errors": {}, "definitions": {"valence_offset_eV": "The film's valence edge less the substrate's.", "conduction_offset_eV": "The film's conduction edge less the substrate's.", "work_of_separation_J_per_m2": "The energy to part the interface into two relaxed slabs, with the film still strained.", "shortest_distance_across_A": "The shortest distance between an atom of the substrate and one of the film.", "interface_dipole_eV": "How far joining raises the film's levels against the substrate's, from where a common vacuum level puts them."}, "search": ["the learned potential PET-MAD, with D3's dispersion, relaxed 32 placings, and has a work of separation of 0.91 J/m² for this one", "YPO₄ ends, before relaxing and in one cell of its face, in O₂, YP at 0.9 Å, O₂ at 1.7 Å, O₂ at 2.4 Å", "YOF ends, before relaxing and in one cell of its face, in F, Y at 1.0 Å, O at 1.6 Å"], "other_endings": [], "bonding": "shortest distance across 2.13 Å (F–Y, the film's atom first); contacts within 1.17 times their covalent radii and 0.7 Å of both atoms' shortest: F–Y 5.7 per nm² at 2.13–2.28 Å, Y–O 9.1 per nm² at 2.39–2.90 Å", "structure": {"cell_A": [[-8.244, 5.117, 0.0], [-0.641, -10.233, 0.0], [0.0, 0.0, 51.2]], "symbols": "O O Y P O O O O Y P O O O O Y P O O O O Y P O O O O Y P O O O O Y P O O O O Y P O O O O Y P O O O O Y P O O O O Y P O O O O Y P O O O O Y P O O O O Y P O O O O Y P O O O O Y P O O O O Y P O O O O Y P O O O O Y P O O O O Y P O O O O Y P O O O O Y P O O O O Y P O O O O Y P O O O O Y P O O F Y O O Y F F Y O O Y F F Y O O Y F F Y O O Y F F Y O O Y F F Y O O Y F F Y O O Y F F Y O O Y F F Y O O Y F F Y O O Y F F Y O O Y F F Y O O Y F F Y O O Y F F Y O O Y F F Y O O Y F F Y O O Y F F Y O O Y F F Y O O Y F F Y O O Y F F Y O O Y F F Y O O Y F", "substrate_atoms": 144, "positions_from_the_learned_potential_A": [[-6.92, 1.25, 6.8], [-4.49, -1.26, 6.79], [-0.32, -5.12, 7.8], [-4.44, -2.56, 7.6], [-8.25, 2.28, 8.49], [-3.17, -2.28, 8.5], [-1.94, -4.77, 9.31], [-1.25, -0.34, 9.32], [-1.59, -2.56, 10.13], [-3.18, -5.12, 10.16], [-3.38, -3.85, 11.01], [-8.04, 3.85, 11.0], [-2.64, -1.26, 11.72], [-0.53, -3.86, 11.72], [-4.44, -2.56, 12.58], [-0.32, -5.12, 12.58], [-4.08, -0.36, 13.43], [-7.34, 0.36, 13.43], [-0.36, -2.19, 14.15], [-2.82, -2.92, 14.15], [-3.18, -5.12, 15.0], [-1.59, -2.56, 15.0], [-1.81, -1.3, 15.86], [-1.37, -3.82, 15.86], [-6.76, 1.3, 16.58], [-4.66, -1.3, 16.58], [-0.32, -5.12, 17.43], [-4.44, -2.56, 17.43], [-8.2, 2.19, 18.28], [-3.22, -2.19, 18.28], [-1.95, -4.75, 19.01], [-1.23, -0.36, 19.01], [-1.59, -2.56, 19.86], [-3.18, -5.12, 19.86], [-3.39, -3.86, 20.71], [-8.03, 3.85, 20.7], [-2.66, -1.28, 21.44], [-0.51, -3.87, 21.39], [-4.47, -2.57, 22.32], [-8.55, -0.01, 22.25], [-4.11, -0.36, 23.12], [-7.33, 0.37, 23.11], [-0.41, -2.15, 23.77], [-2.87, -2.9, 23.9], [-3.1, -5.16, 24.69], [-1.56, -2.62, 24.69], [-1.71, -1.48, 25.71], [-1.27, -3.91, 25.43], [-1.85, -8.98, 6.8], [-7.03, 3.86, 6.79], [-2.86, -0.0, 7.8], [-6.98, 2.56, 7.6], [-3.19, -7.95, 8.49], [-5.71, 2.84, 8.5], [-4.47, 0.35, 9.31], [-4.42, -5.46, 9.32], [-4.76, -7.67, 10.13], [-5.71, 0.0, 10.16], [-5.92, 1.26, 11.01], [-2.97, -6.38, 11.0], [-5.82, -6.38, 11.72], [-3.07, 1.26, 11.72], [-6.98, 2.56, 12.58], [-2.85, 0.0, 12.58], [-7.26, -5.48, 13.43], [-1.63, 0.36, 13.43], [-3.54, -7.31, 14.15], [-5.35, 2.19, 14.15], [-5.71, 0.0, 15.0], [-4.76, -7.67, 15.0], [-4.98, -6.41, 15.86], [-3.9, 1.3, 15.86], [-1.69, -8.94, 16.58], [-7.2, 3.82, 16.58], [-2.85, 0.0, 17.43], [-6.98, 2.56, 17.43], [-3.14, -8.04, 18.28], [-5.75, 2.92, 18.28], [-4.48, 0.36, 19.01], [-4.4, -5.48, 19.01], [-4.12, 2.56, 19.86], [-5.71, 0.0, 19.86], [-5.92, 1.26, 20.71], [-2.95, -6.38, 20.7], [-5.81, -6.37, 21.44], [-3.07, 1.25, 21.42], [-6.98, 2.58, 22.29], [-2.86, -0.0, 22.28], [-7.27, -5.44, 23.13], [-1.65, 0.35, 23.14], [-3.56, -7.38, 23.86], [-5.41, 2.22, 23.94], [-5.7, 0.01, 24.65], [-4.77, -7.66, 24.78], [-4.9, -6.4, 25.62], [-4.01, 1.28, 25.63], [-4.38, -3.87, 6.8], [-1.96, -6.38, 6.79], [-6.03, -5.12, 7.8], [-1.91, -7.68, 7.6], [-5.72, -2.84, 8.49], [-0.64, -7.4, 8.5], [-7.65, -4.77, 9.31], [-6.96, -0.34, 9.32], [-7.3, -2.56, 10.13], [-0.64, -10.23, 10.16], [-0.85, -8.97, 11.01], [-5.5, -1.26, 11.0], [-8.35, -1.26, 11.72], [-6.24, -3.86, 11.72], [-1.91, -7.67, 12.58], [-6.03, -5.12, 12.58], [-1.55, -5.48, 13.43], [-4.8, -4.75, 13.43], [-6.07, -2.19, 14.15], [-8.53, -2.92, 14.15], [-0.64, -10.23, 15.0], [-7.3, -2.56, 15.0], [-7.52, -1.3, 15.86], [-7.08, -3.82, 15.86], [-4.22, -3.82, 16.58], [-2.13, -6.41, 16.58], [-6.03, -5.12, 17.43], [-1.91, -7.67, 17.43], [-5.67, -2.92, 18.28], [-0.68, -7.31, 18.28], [-7.66, -4.75, 19.01], [-6.94, -0.36, 19.01], [-7.3, -2.56, 19.86], [-0.64, -10.23, 19.86], [-0.86, -8.98, 20.72], [-5.49, -1.26, 20.72], [-8.33, -1.29, 21.43], [-6.24, -3.84, 21.45], [-1.9, -7.69, 22.32], [-6.02, -5.11, 22.3], [-1.56, -5.48, 23.07], [-4.79, -4.75, 23.15], [-6.07, -2.2, 24.07], [-8.54, -2.86, 24.0], [-0.02, 0.0, 24.7], [-7.37, -2.41, 24.92], [-7.56, -1.04, 25.61], [-7.23, -3.54, 25.96], [-8.64, -3.85, 44.41], [-1.54, -0.21, 43.34], [-2.4, -8.25, 42.77], [-1.58, -0.21, 41.09], [-3.26, -1.67, 40.53], [-8.73, -3.88, 39.47], [-7.85, 4.17, 38.12], [-8.76, -3.87, 37.07], [-1.56, -0.22, 36.52], [-8.77, -3.87, 34.8], [-1.57, -0.22, 34.25], [-2.48, -8.26, 33.2], [-1.66, -0.24, 31.83], [-3.35, -1.68, 30.76], [-8.71, -3.9, 30.31], [-8.08, 4.18, 28.5], [-8.72, -3.87, 28.04], [-1.79, -9.33, 26.31], [-4.92, -3.11, 44.41], [-6.71, -4.6, 43.34], [-6.93, -2.4, 42.77], [-6.75, -4.59, 41.09], [-7.79, 4.18, 40.53], [-5.02, -3.15, 39.47], [-4.78, -5.33, 38.12], [-5.05, -3.14, 37.07], [-6.73, -4.61, 36.52], [-5.06, -3.14, 34.8], [-6.74, -4.6, 34.25], [-7.01, -2.41, 33.2], [-6.79, -4.6, 31.86], [-7.95, 4.11, 30.78], [-5.06, -3.06, 30.21], [-5.18, -5.16, 28.51], [-5.11, -3.04, 27.97], [-6.97, 4.13, 26.07], [-5.73, 3.46, 44.41], [-7.52, 1.98, 43.34], [-7.74, 4.18, 42.77], [-7.56, 1.98, 41.09], [-1.0, -4.59, 40.53], [-5.83, 3.43, 39.47], [-5.59, 1.25, 38.12], [-5.86, 3.44, 37.07], [-7.54, 1.97, 36.52], [-5.87, 3.44, 34.8], [-7.55, 1.97, 34.25], [-7.82, 4.16, 33.2], [-7.63, 1.97, 31.84], [-1.17, -4.62, 30.8], [-5.96, 3.37, 30.18], [-5.69, 1.02, 28.52], [-6.02, 3.33, 27.91], [-7.55, 1.84, 27.0], [-1.2, -2.38, 44.41], [-2.99, -3.87, 43.34], [-3.21, -1.67, 42.77], [-3.03, -3.86, 41.09], [-4.71, -5.32, 40.53], [-1.3, -2.41, 39.47], [-1.06, -4.6, 38.12], [-1.33, -2.41, 37.07], [-3.02, -3.88, 36.52], [-1.34, -2.41, 34.8], [-3.03, -3.87, 34.25], [-3.29, -1.68, 33.2], [-3.13, -3.84, 31.84], [-4.95, -5.33, 30.77], [-1.35, -2.48, 30.19], [-1.24, -4.7, 28.47], [-1.34, -2.54, 27.85], [-3.55, -4.09, 26.68], [-2.66, -6.04, 44.41], [-4.45, -7.52, 43.34], [-4.67, -5.33, 42.77], [-4.49, -7.52, 41.09], [-5.53, 1.25, 40.53], [-2.75, -6.07, 39.47], [-2.51, -8.26, 38.12], [-2.78, -6.07, 37.07], [-4.47, -7.53, 36.52], [-2.79, -6.06, 34.8], [-4.48, -7.53, 34.25], [-4.74, -5.34, 33.2], [-4.59, -7.54, 31.81], [-5.64, 1.2, 30.77], [-2.93, -6.04, 30.26], [-2.39, -8.22, 28.58], [-3.03, -6.05, 28.05], [-4.6, -7.56, 27.91], [-3.47, 0.54, 44.41], [-5.26, -0.94, 43.34], [-5.48, 1.25, 42.77], [-5.3, -0.94, 41.09], [-6.98, -2.4, 40.53], [-3.56, 0.51, 39.47], [-3.33, -1.68, 38.12], [-3.59, 0.51, 37.07], [-5.28, -0.95, 36.52], [-3.6, 0.51, 34.8], [-5.29, -0.95, 34.25], [-5.56, 1.24, 33.2], [-5.35, -0.93, 31.82], [-7.1, -2.38, 30.82], [-3.56, 0.5, 30.17], [-3.33, -1.7, 28.41], [-3.58, 0.52, 27.91], [-5.19, -0.92, 26.68], [-7.18, -0.19, 44.41], [-0.73, -6.79, 43.34], [-0.95, -4.6, 42.77], [-0.77, -6.79, 41.09], [-2.45, -8.25, 40.53], [-7.28, -0.22, 39.47], [-7.04, -2.41, 38.12], [-7.31, -0.22, 37.07], [-0.75, -6.8, 36.52], [-7.32, -0.22, 34.8], [-0.76, -6.8, 34.25], [-1.03, -4.61, 33.2], [-0.88, -6.79, 31.83], [-2.55, -8.26, 30.79], [-7.4, -0.23, 30.25], [-7.15, -2.36, 28.5], [-7.41, -0.22, 27.96], [-2.08, -6.46, 26.14]], "relaxed_positions_A": [[-6.92, 1.25, 6.8], [-4.49, -1.26, 6.79], [-0.32, -5.12, 7.8], [-4.44, -2.56, 7.6], [-8.25, 2.28, 8.49], [-3.17, -2.28, 8.5], [-1.94, -4.77, 9.31], [-1.25, -0.34, 9.32], [-1.59, -2.56, 10.13], [-3.18, -5.12, 10.16], [-3.38, -3.85, 11.01], [-8.04, 3.85, 11.0], [-2.64, -1.26, 11.72], [-0.53, -3.86, 11.72], [-4.44, -2.56, 12.58], [-0.32, -5.12, 12.58], [-4.08, -0.36, 13.43], [-7.34, 0.36, 13.43], [-0.36, -2.19, 14.15], [-2.82, -2.92, 14.15], [-3.18, -5.12, 15.0], [-1.59, -2.56, 15.0], [-1.81, -1.3, 15.86], [-1.37, -3.82, 15.86], [-6.76, 1.3, 16.58], [-4.66, -1.3, 16.58], [-0.32, -5.12, 17.43], [-4.44, -2.56, 17.43], [-8.2, 2.19, 18.28], [-3.22, -2.19, 18.28], [-1.95, -4.75, 19.01], [-1.23, -0.36, 19.01], [-1.59, -2.56, 19.86], [-3.18, -5.12, 19.86], [-3.39, -3.85, 20.72], [-8.02, 3.85, 20.7], [-2.66, -1.27, 21.44], [-0.51, -3.86, 21.39], [-4.46, -2.56, 22.32], [-8.55, -0.0, 22.25], [-4.11, -0.34, 23.13], [-7.32, 0.38, 23.11], [-0.41, -2.15, 23.76], [-2.86, -2.89, 23.89], [-3.09, -5.14, 24.69], [-1.56, -2.61, 24.69], [-1.7, -1.46, 25.71], [-1.28, -3.9, 25.43], [-1.85, -8.98, 6.8], [-7.03, 3.86, 6.79], [-2.86, -0.0, 7.8], [-6.98, 2.56, 7.6], [-3.19, -7.95, 8.49], [-5.71, 2.84, 8.5], [-4.47, 0.35, 9.31], [-4.42, -5.46, 9.32], [-4.76, -7.67, 10.13], [-5.71, 0.0, 10.16], [-5.92, 1.26, 11.01], [-2.97, -6.38, 11.0], [-5.82, -6.38, 11.72], [-3.07, 1.26, 11.72], [-6.98, 2.56, 12.58], [-2.85, 0.0, 12.58], [-7.26, -5.48, 13.43], [-1.63, 0.36, 13.43], [-3.54, -7.31, 14.15], [-5.35, 2.19, 14.15], [-5.71, 0.0, 15.0], [-4.76, -7.67, 15.0], [-4.98, -6.41, 15.86], [-3.9, 1.3, 15.86], [-1.69, -8.94, 16.58], [-7.2, 3.82, 16.58], [-2.85, 0.0, 17.43], [-6.98, 2.56, 17.43], [-3.14, -8.04, 18.28], [-5.75, 2.92, 18.28], [-4.48, 0.36, 19.01], [-4.4, -5.48, 19.01], [-4.12, 2.56, 19.86], [-5.71, 0.0, 19.86], [-5.92, 1.27, 20.71], [-2.95, -6.39, 20.7], [-5.8, -6.38, 21.45], [-3.07, 1.27, 21.42], [-6.97, 2.58, 22.29], [-2.87, 0.01, 22.27], [-7.26, -5.45, 23.12], [-1.65, 0.37, 23.14], [-3.57, -7.37, 23.9], [-5.41, 2.25, 24.02], [-5.7, 0.02, 24.66], [-4.76, -7.67, 24.84], [-4.85, -6.46, 25.78], [-4.0, 1.26, 25.68], [-4.38, -3.87, 6.8], [-1.96, -6.38, 6.79], [-6.03, -5.12, 7.8], [-1.91, -7.68, 7.6], [-5.72, -2.84, 8.49], [-0.64, -7.4, 8.5], [-7.65, -4.77, 9.31], [-6.96, -0.34, 9.32], [-7.3, -2.56, 10.13], [-0.64, -10.23, 10.16], [-0.85, -8.97, 11.01], [-5.5, -1.26, 11.0], [-8.35, -1.26, 11.72], [-6.24, -3.86, 11.72], [-1.91, -7.67, 12.58], [-6.03, -5.12, 12.58], [-1.55, -5.48, 13.43], [-4.8, -4.75, 13.43], [-6.07, -2.19, 14.15], [-8.53, -2.92, 14.15], [-0.64, -10.23, 15.0], [-7.3, -2.56, 15.0], [-7.52, -1.3, 15.86], [-7.08, -3.82, 15.86], [-4.22, -3.82, 16.58], [-2.13, -6.41, 16.58], [-6.03, -5.12, 17.43], [-1.91, -7.67, 17.43], [-5.67, -2.92, 18.28], [-0.68, -7.31, 18.28], [-7.66, -4.75, 19.01], [-6.94, -0.36, 19.01], [-7.3, -2.56, 19.86], [-0.64, -10.23, 19.86], [-0.86, -8.97, 20.72], [-5.49, -1.26, 20.71], [-8.32, -1.28, 21.44], [-6.22, -3.84, 21.44], [-1.9, -7.68, 22.32], [-6.01, -5.11, 22.3], [-1.55, -5.48, 23.08], [-4.8, -4.75, 23.17], [-6.06, -2.18, 24.03], [-8.52, -2.86, 23.98], [-0.0, -0.0, 24.67], [-7.35, -2.42, 24.89], [-7.55, -1.06, 25.59], [-7.17, -3.54, 25.92], [-8.66, -3.87, 44.33], [-1.57, -0.23, 43.26], [-2.43, -8.27, 42.7], [-1.6, -0.23, 41.01], [-3.29, -1.69, 40.46], [-8.76, -3.9, 39.39], [-7.88, 4.15, 38.05], [-8.79, -3.89, 37.0], [-1.59, -0.24, 36.44], [-8.8, -3.89, 34.73], [-1.6, -0.24, 34.18], [-2.51, -8.28, 33.13], [-1.67, -0.26, 31.78], [-3.37, -1.71, 30.72], [-8.73, -3.92, 30.26], [-8.09, 4.14, 28.46], [-8.71, -3.91, 28.01], [-1.74, -9.28, 26.24], [-4.95, -3.14, 44.33], [-6.74, -4.62, 43.26], [-6.95, -2.42, 42.7], [-6.77, -4.61, 41.01], [-7.81, 4.16, 40.46], [-5.04, -3.17, 39.39], [-4.8, -5.35, 38.05], [-5.07, -3.16, 37.0], [-6.76, -4.63, 36.44], [-5.08, -3.16, 34.73], [-6.77, -4.62, 34.18], [-7.03, -2.43, 33.13], [-6.81, -4.62, 31.81], [-7.98, 4.09, 30.74], [-5.08, -3.08, 30.16], [-5.24, -5.16, 28.45], [-5.14, -3.04, 27.92], [-6.95, 4.14, 26.06], [-5.76, 3.44, 44.33], [-7.55, 1.96, 43.26], [-7.77, 4.16, 42.7], [-7.59, 1.96, 41.01], [-1.02, -4.61, 40.46], [-5.85, 3.41, 39.39], [-5.61, 1.23, 38.05], [-5.88, 3.42, 37.0], [-7.57, 1.95, 36.44], [-5.89, 3.42, 34.73], [-7.58, 1.95, 34.18], [-7.84, 4.14, 33.13], [-7.65, 1.94, 31.8], [-1.21, -4.65, 30.74], [-5.99, 3.34, 30.15], [-5.72, 0.95, 28.45], [-6.02, 3.31, 27.88], [-7.56, 1.83, 26.97], [-1.23, -2.4, 44.33], [-3.02, -3.89, 43.26], [-3.24, -1.69, 42.7], [-3.06, -3.88, 41.01], [-4.74, -5.34, 40.46], [-1.32, -2.43, 39.39], [-1.09, -4.62, 38.05], [-1.35, -2.43, 37.0], [-3.04, -3.9, 36.44], [-1.36, -2.43, 34.73], [-3.05, -3.89, 34.18], [-3.32, -1.7, 33.13], [-3.15, -3.87, 31.79], [-4.98, -5.36, 30.71], [-1.37, -2.5, 30.15], [-1.29, -4.72, 28.43], [-1.36, -2.56, 27.83], [-3.57, -4.09, 26.66], [-2.68, -6.06, 44.33], [-4.47, -7.54, 43.26], [-4.69, -5.35, 42.7], [-4.51, -7.54, 41.01], [-5.55, 1.23, 40.46], [-2.78, -6.09, 39.39], [-2.54, -8.28, 38.05], [-2.81, -6.09, 37.0], [-4.49, -7.55, 36.44], [-2.82, -6.08, 34.73], [-4.5, -7.55, 34.18], [-4.77, -5.36, 33.13], [-4.61, -7.56, 31.75], [-5.67, 1.18, 30.7], [-2.95, -6.06, 30.2], [-2.38, -8.25, 28.51], [-3.08, -6.09, 27.99], [-4.64, -7.59, 28.3], [-3.49, 0.52, 44.33], [-5.28, -0.96, 43.26], [-5.5, 1.23, 42.7], [-5.32, -0.96, 41.01], [-7.0, -2.42, 40.46], [-3.59, 0.49, 39.39], [-3.35, -1.7, 38.05], [-3.62, 0.49, 37.0], [-5.3, -0.97, 36.44], [-3.63, 0.49, 34.73], [-5.31, -0.97, 34.18], [-5.58, 1.22, 33.13], [-5.38, -0.95, 31.77], [-7.12, -2.4, 30.77], [-3.58, 0.47, 30.15], [-3.34, -1.71, 28.39], [-3.6, 0.49, 27.91], [-5.17, -0.97, 26.63], [-7.21, -0.21, 44.33], [-0.76, -6.81, 43.26], [-0.97, -4.62, 42.7], [-0.79, -6.81, 41.01], [-2.48, -8.27, 40.46], [-7.3, -0.24, 39.39], [-7.07, -2.43, 38.05], [-7.34, -0.24, 37.0], [-0.78, -6.82, 36.44], [-7.34, -0.24, 34.73], [-0.79, -6.82, 34.18], [-1.05, -4.63, 33.13], [-0.9, -6.81, 31.77], [-2.58, -8.28, 30.73], [-7.43, -0.24, 30.2], [-7.18, -2.37, 28.47], [-7.47, -0.24, 27.92], [-2.05, -6.44, 26.11]], "largest_force_eV_per_A": 0.067}, "notes_on_the_results": {"warnings": ["The joined cell has rearranged, moving an atom of F in YOF by 1.9 Å, and another search could end elsewhere.", "The crystals have begun to react or mix, and the values include that. These atoms have lost at least half of their shortest bonds to their own crystal, and are bonded to the other: 2 F of YOF (from Y to Y)."]}, "run_times": ["structure search with the learned potential PET-MAD and D3 (270 atoms): 949 s on 16 vCPUs (AMD EPYC).", "r²SCAN+rVV10 potentials and edges of a bulk crystal in our DFT code, 2 runs (6 to 12 atoms): 11 to 15 s each on 16 vCPUs (AMD EPYC, Intel Xeon).", "HSE06 band edges of a bulk crystal in our DFT code, 2 runs (6 to 12 atoms): 9 s each on 16 vCPUs (AMD EPYC).", "r²SCAN+rVV10 relaxation of a slab in our DFT code, 3 runs (126 to 270 atoms): 74 to 2,151 s each on 16 vCPUs (AMD EPYC, Intel Xeon).", "r²SCAN+rVV10 single point of a slab in our DFT code (270 atoms): 402 s on 60 vCPUs (Intel Xeon).", "r²SCAN+rVV10 single point of a slab in our DFT code, 2 runs (126 to 144 atoms): 173 to 205 s each on 16 vCPUs (AMD EPYC, Intel Xeon)."]}